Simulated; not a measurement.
{"formula": "La5O4(SeO3)2Br3", "space_group": "C2/m", "property": "effective masses", "method": {"name": "r²SCAN without spin–orbit coupling or phonons, as the bare bands' conductivity masses, averaged over each edge's carriers at 300 K", "program": "The DFT code and BoltzTraP2 26.3.1", "known_error": "We have no test on bands as narrow as its holes', whose masses depend strongly on the functional, and whose real carriers often hop as small polarons, while in our tests the electrons' masses of 12 semiconductors were 8% off HSE06's."}, "notes": ["A carrier's mass is the harmonic mean over directions.", "The distance to the next band is the least at one k-point, among the states within 0.1 eV of the edge.", "Coordinates of k are in the reciprocal axes of the conventional cell.", "The remaining notes are on the crystal's structure and ground state.", "The gap in r²SCAN is typically 20 to 30% too narrow, by our tests."], "structure": {"cell": {"a": 13.061, "b": 5.689, "c": 10.316, "beta": 94.03}, "sites": [["La", "2a", 0, 0, 0], ["La", "4i", 0.2954, 0, 0.1065], ["La", "4i", 0.3832, 0, 0.7596], ["Se", "4i", 0.0757, 0, 0.6967], ["Br", "2d", 0, 0.5, 0.5], ["Br", "4i", 0.1858, 0, 0.3725], ["O", "4i", 0.2006, 0, 0.7485], ["O", "8j", 0.039, 0.2307, 0.7936], ["O", "8j", 0.1486, 0.2543, 0.0603]], "relaxed_in": "r²SCAN", "starting_structure": "a guess, made by putting other elements into another crystal's structure, and relaxing or resizing it with learned potentials"}, "values": {"electron_mass_mₑ": 2.4, "electron_masses_by_direction_mₑ": {"along b": 1.3, "at 6° from the normal to the ab plane": 3.5, "at 6° from a": 5.6}, "electron_density_of_states_mass_mₑ": 2.2, "effective_density_of_conduction_states_at_300_K_per_cm3": 8.1e+19, "conduction_bottom_at": "Γ", "distance_to_the_next_conduction_band_eV": 0.35, "hole_mass_mₑ": 6.3, "hole_masses_by_direction_mₑ": {"at 8° from a": 4.5, "along b": 5.1, "at 8° from the normal to the ab plane": 18}, "hole_density_of_states_mass_mₑ": 7.5, "effective_density_of_valence_states_at_300_K_per_cm3": 5.1e+20, "valence_top_at": "zone-boundary point k = (0.5, 0.5, −0.5)", "distance_to_the_next_valence_band_eV": 0.02}, "ground_state": {"method": "r²SCAN", "program": "dft", "energy_above_hull_meV_per_atom": 0, "magnetic_order": "none"}, "run_times": {"this_property": ["r²SCAN single point with band energies, 5 runs (20 atoms, 30 k-points): from 9 s (bands at 50 k-points) to 34 s (bands at 320 k-points) on 16 vCPUs, summing to 2.2 min.", "BoltzTraP2, band interpolation and Boltzmann transport (20 atoms, 8 bands, 410 irreducible k-points): 5 s on 4 vCPUs (Intel Xeon).", "Together these used 36 vCPU-minutes."]}}